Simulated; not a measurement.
{"material": "Fm-3m Pt(110) on I-42d AgGaS₂(101)", "family": "metals on semiconductors and insulators", "design": {"substrate": "AgGaS2", "film": "Pt", "fit": 1}, "method": "One abrupt interface between two stoichiometric slabs in vacuum, at 0 K, with the film strained to the substrate. Indices are on the axes of each space group's standard setting. Each crystal was relaxed beforehand in r²SCAN+rVV10 in VASP. The learned potential PET-MAD ranked its faces and endings, and with D3 chose the arrangement, and but for magnetic metals and some other magnets set the film's thinning and inner displacements and each slab's far face, which DFT holds as they are. r²SCAN+rVV10 in our DFT code (PAW, 480 eV, dipole correction) relaxed up to 6 Å on each side of the interface, and the same atoms of each slab alone, for up to three pairs of endings. The values are those of the pair with the highest work of separation less the cost of its two cuts, which is the potential's less what the bare slabs gain in DFT. Band edges are those of the unstrained bulk crystals in HSE06, plus any spin–orbit shift from r²SCAN in VASP, lined up by the atoms' potentials in each slab's middle, and followed to the interface along any field there.", "check_against_measurements": {"summary": "The barriers were compared with published measurements on 249 pairs, whatever face was measured and with a pair's two barriers related by its measured gap, and were 0.45 eV off for electrons and 0.53 for holes (root mean square), with the largest misses on wide gaps. Their differences between two substrates under one metal beat predicting none, though for electrons only narrowly without the gaps of over 5 eV, but those between two metals on one substrate didn't: they were 0.44 eV off against 0.38, though 70% of those measured at 0.2 eV or more had the right sign. The works were compared with those of 62 pairs, mostly from liquid drops on ceramics or glass and then raised by 28% (the median by which the solid metals' calculated surface energies exceed their liquids' measured surface tensions), and were 0.76 J/m² too high on average, most of all on nitrides, SiC and diamond, and their differences were worse than predicting none (1.04 against 0.54 J/m²). The dipole is unchecked. Where two metals' barriers were calculated to differ by 0.65 eV or more, the measured difference was typically a third of that, so a ranking of metals is the calculation's, and may not hold in real contacts. The 25 electron barriers that were calculated at 0.6 eV or less, with 1.5 eV or more for holes, were 0.5 eV too low on average. About a fifth of the library was added after this comparison: most of its magnets, ordered alloys and semimetals, every crystal of over 24 atoms, and those with Pr, Nd or a noble gas. Eleven electron barriers with those metals, seven of them Cr's, were then 0.77 eV off, or 0.43 without Cr on BN, which was 2.2 eV too low. Three more were stopped unfinished.", "properties": {"electron barrier": {"bar": "missed, with an error in a change of substrate of 0.63 eV, against a bar of 0.40 and 1.31 for predicting no change", "least_change_taken_as_resolved": "0.65 eV"}, "hole barrier": {"bar": "missed, with an error in a change of substrate of 0.80 eV, against a bar of 0.40 and 1.71 for predicting no change", "least_change_taken_as_resolved": "0.8 eV"}}, "failed": {"a barrier's change between two metals on one substrate": "an error of 0.44 eV, against a bar of 0.40 and 0.38 for predicting no change", "work of separation": "an error in a change of 1.04 J/m², against a bar of 0.45 and 0.54 for predicting no change"}}, "known_limit": "Against measurements of liquid metals on crystals with a gap, this method's works of separation did worse than predicting no change. They are those of ideal, clean faces, and can be many times the measured ones, above all on diamond, SiC and nitrides. Our DFT code often warns that a k-mesh, which is shifted off Γ, lacks the crystal's symmetry. For 107 bulk crystals with that warning, the HSE06 gaps were within 0.1 eV of VASP's. Its effect on the slabs is untested.", "warnings": ["Nothing tests how far the two crystals would react in time, or whether this interface could be grown. Other faces, endings or oxygen contents can give very different values."], "caution": "Some of these results are doubtful; see the notes after them.", "substrate": {"formula": "AgGaS2", "space_group": "I-42d", "lattice_lengths_A": [5.735, 5.735, 10.313], "face": "(101)", "cells_in_the_ending": 1, "outer_planes_before_relaxing": "S, Ga at 0.4 Å, S at 1.1 Å, Ga at 1.7 Å", "on_the_relaxed_bare_face": "each element's outermost atom lies at a depth of 0.0 Å for S, 1.0 Å for Ga and 2.8 Å for Ag", "hse06_gap_eV": 2.27, "r2scan_rvv10_gap_without_spin_orbit_coupling_eV": 1.56, "spin_orbit_coupling_included": true, "bare_ionisation_energy_eV": 6.58, "bare_electron_affinity_eV": 4.31}, "film": {"formula": "Pt", "space_group": "Fm-3m", "lattice_lengths_A": [3.935, 3.935, 3.935], "face": "(110)", "cells_in_the_ending": 1, "outer_planes_before_relaxing": "Pt, Pt at 1.4 Å, Pt at 2.8 Å", "note": "The lattice lengths are the unstrained crystal's, and the bare levels the strained film's.", "bare_work_function_eV": 5.42}, "fit": "6 cells of Pt(110) on 2 of AgGaS₂(101), with [1-10] along [010], in 67.7 Å² and 134 atoms; the film is strained by +3.0% and −0.1% in the plane and −1.5% along its normal", "values": {"electron_barrier_eV": 1.31, "hole_barrier_eV": 0.96, "work_of_separation_J_per_m2": 2.06, "shortest_distance_across_A": 2.24, "interface_dipole_eV": -0.2}, "standard_errors": {"work_of_separation_J_per_m2": 0.02, "electron_barrier_eV": 0.11, "hole_barrier_eV": 0.11, "interface_dipole_eV": 0.29, "shortest_distance_across_A": 0.02}, "definitions": {"electron_barrier_eV": "The substrate's conduction edge less the Fermi level.", "hole_barrier_eV": "The Fermi level less the substrate's valence edge.", "work_of_separation_J_per_m2": "The energy to part the interface into two relaxed slabs, with the film still strained.", "shortest_distance_across_A": "The shortest distance between an atom of the substrate and one of the film.", "interface_dipole_eV": "How far joining raises the film's levels against the substrate's, from where a common vacuum level puts them.", "standard_errors": "Rough allowances for tied endings, a field in a slab, charge in r²SCAN's bands or a semimetal's gap on the k-mesh. They aren't statistical, and leave out the method's own error."}, "search": ["the learned potential PET-MAD, with D3's dispersion, relaxed 32 placings of 2 pairs of endings, and has a work of separation of 2.05 J/m² for this one", "AgGaS₂ ends, before relaxing and in one cell of its face, in S, Ga at 0.4 Å, S at 1.1 Å, Ga at 1.7 Å"], "other_endings": ["in the same DFT with AgGaS₂ ending in Ag, S at 0.6 Å, Ag at 1.3 Å, S at 2.1 Å, which ranks 0.04 J/m² behind: electron barrier 1.10 eV, hole barrier 1.17 eV, dipole +0.37 eV and work of separation 2.01 J/m², with a bare ionisation energy of 6.22 eV for AgGaS₂ and Pt–S nearest across (its joined cell's furthest atom, of Ag, moved 2.17 Å; less sure, for a rearranged joined cell)", "another pair of endings ties with the first, in this ranking or in the potential's alone, so its values could have come first"], "bonding": "shortest distance across 2.24 Å (Pt–S, the film's atom first); contacts within 1.17 times their covalent radii and 0.7 Å of both atoms' shortest: Pt–S 7.4 per nm² at 2.24–2.36 Å, Pt–Ga 8.9 per nm² at 2.43–2.89 Å", "structure": {"cell_A": [[5.735, 0.0, 0.0], [0.0, 11.8, 0.0], [0.0, 0.0, 50.4]], "symbols": "Ag S Ag S Ga S Ga S Ag S Ag S Ga S Ga S Ag S Ag S Ga S Ga S Ag S Ag S Ga S Ga S Ag S Ag S Ga S Ga S Ag S Ag S Ga S Ga S Ag S Ag S Ga S Ga S Ag S Ag S Ga S Ga S Ag S Ag S Ga S Ga S Ag S Ag S Ga S Ga S Pt Pt Pt Pt Pt Pt Pt Pt Pt Pt Pt Pt Pt Pt Pt Pt Pt Pt Pt Pt Pt Pt Pt Pt Pt Pt Pt Pt Pt Pt Pt Pt Pt Pt Pt Pt Pt Pt Pt Pt Pt Pt Pt Pt Pt Pt Pt Pt Pt Pt Pt Pt Pt Pt", "substrate_atoms": 80, "positions_from_the_learned_potential_A": [[2.69, 4.28, 7.67], [0.87, 5.69, 7.21], [5.45, 1.11, 8.46], [4.42, 3.37, 8.99], [0.08, 5.21, 9.25], [1.68, 1.09, 9.98], [2.86, 2.94, 10.63], [1.43, 4.65, 11.05], [0.02, 0.66, 11.85], [4.08, 2.48, 12.5], [5.73, 4.3, 13.12], [1.43, 0.33, 13.94], [2.87, 2.05, 14.38], [1.65, 3.87, 15.0], [2.87, 5.69, 15.63], [4.3, 1.51, 16.07], [5.73, 3.44, 16.88], [4.08, 5.26, 17.51], [2.87, 1.19, 18.13], [1.43, 3.12, 18.95], [2.87, 4.83, 19.39], [4.52, 0.76, 20.01], [5.73, 2.58, 20.64], [4.3, 4.3, 21.08], [2.87, 0.33, 21.89], [1.22, 2.15, 22.52], [2.87, 3.97, 23.15], [4.3, 0.0, 23.96], [5.73, 1.72, 24.4], [4.52, 3.54, 25.03], [5.73, 5.37, 25.65], [1.46, 1.2, 26.09], [2.86, 3.14, 26.94], [1.32, 5.07, 27.42], [0.04, 0.52, 28.06], [4.51, 2.61, 28.78], [0.16, 4.31, 29.21], [1.68, 0.66, 30.02], [3.33, 2.28, 30.75], [2.07, 4.21, 30.42], [5.55, 10.18, 7.67], [3.74, 11.59, 7.21], [2.59, 7.01, 8.46], [1.55, 9.27, 8.99], [2.95, 11.11, 9.25], [4.55, 6.99, 9.98], [5.73, 8.84, 10.63], [4.29, 10.55, 11.05], [2.89, 6.56, 11.85], [1.22, 8.38, 12.5], [2.87, 10.2, 13.12], [4.3, 6.23, 13.94], [5.73, 7.95, 14.38], [4.52, 9.77, 15.0], [5.73, 11.59, 15.63], [1.43, 7.41, 16.07], [2.87, 9.34, 16.88], [1.22, 11.16, 17.51], [5.73, 7.09, 18.13], [4.3, 9.02, 18.95], [5.73, 10.73, 19.39], [1.65, 6.66, 20.01], [2.87, 8.48, 20.64], [1.43, 10.2, 21.08], [5.73, 6.23, 21.89], [4.08, 8.05, 22.52], [5.73, 9.87, 23.15], [1.43, 5.9, 23.96], [2.87, 7.62, 24.4], [1.65, 9.44, 25.03], [2.87, 11.27, 25.65], [4.33, 7.11, 26.11], [0.13, 9.02, 27.08], [3.96, 10.7, 27.56], [3.12, 6.81, 28.36], [1.55, 8.63, 29.15], [2.8, 10.53, 29.59], [4.76, 6.04, 30.23], [0.44, 7.68, 30.99], [4.69, 10.74, 30.9], [4.59, 4.97, 43.19], [0.29, 3.0, 42.05], [1.72, 4.97, 40.55], [0.28, 3.0, 39.19], [4.58, 4.97, 37.85], [0.28, 3.01, 36.46], [4.58, 4.93, 35.03], [0.24, 2.97, 33.6], [4.61, 5.04, 32.39], [4.59, 1.04, 43.19], [0.29, 10.87, 42.05], [1.72, 1.04, 40.55], [0.28, 10.87, 39.19], [4.58, 1.03, 37.85], [0.28, 10.89, 36.5], [4.58, 1.09, 35.09], [0.32, 10.85, 33.83], [4.58, 0.84, 32.3], [4.59, 8.9, 43.19], [0.29, 6.94, 42.05], [1.72, 8.9, 40.55], [0.28, 6.94, 39.19], [4.58, 8.9, 37.85], [0.28, 6.91, 36.47], [4.6, 8.89, 35.14], [0.31, 6.98, 33.68], [4.59, 9.01, 32.38], [1.73, 4.97, 43.19], [3.16, 3.0, 42.05], [4.59, 4.97, 40.55], [3.15, 3.0, 39.19], [1.72, 4.97, 37.85], [3.14, 3.0, 36.44], [1.71, 4.96, 35.11], [3.19, 2.96, 33.55], [1.72, 4.98, 32.5], [1.73, 1.04, 43.19], [3.16, 10.87, 42.05], [4.59, 1.04, 40.55], [3.15, 10.87, 39.19], [1.72, 1.03, 37.85], [3.15, 10.9, 36.5], [1.7, 1.09, 35.04], [3.14, 10.89, 33.83], [1.62, 0.92, 32.38], [1.73, 8.9, 43.19], [3.16, 6.94, 42.05], [4.59, 8.9, 40.55], [3.15, 6.94, 39.19], [1.72, 8.9, 37.85], [3.17, 6.9, 36.48], [1.74, 8.87, 35.17], [3.21, 6.95, 33.71], [1.87, 8.93, 32.49]], "relaxed_positions_A": [[2.69, 4.28, 7.67], [0.87, 5.69, 7.21], [5.45, 1.11, 8.46], [4.42, 3.37, 8.99], [0.08, 5.21, 9.25], [1.68, 1.09, 9.98], [2.86, 2.94, 10.63], [1.43, 4.65, 11.05], [0.02, 0.66, 11.85], [4.08, 2.48, 12.5], [5.73, 4.3, 13.12], [1.43, 0.33, 13.94], [2.87, 2.05, 14.38], [1.65, 3.87, 15.0], [2.87, 5.69, 15.63], [4.3, 1.51, 16.07], [5.73, 3.44, 16.88], [4.08, 5.26, 17.51], [2.87, 1.19, 18.13], [1.43, 3.12, 18.95], [2.87, 4.83, 19.39], [4.52, 0.76, 20.01], [5.73, 2.58, 20.64], [4.3, 4.3, 21.08], [2.87, 0.33, 21.89], [1.22, 2.15, 22.52], [2.87, 3.97, 23.15], [4.3, 0.0, 23.96], [5.73, 1.72, 24.4], [4.52, 3.54, 25.03], [5.73, 5.37, 25.65], [1.45, 1.2, 26.1], [2.87, 3.16, 26.94], [1.32, 5.07, 27.43], [0.03, 0.51, 28.05], [4.51, 2.61, 28.8], [0.14, 4.32, 29.21], [1.67, 0.66, 30.02], [3.31, 2.28, 30.76], [2.06, 4.22, 30.42], [5.55, 10.18, 7.67], [3.74, 11.59, 7.21], [2.59, 7.01, 8.46], [1.55, 9.27, 8.99], [2.95, 11.11, 9.25], [4.55, 6.99, 9.98], [5.73, 8.84, 10.63], [4.29, 10.55, 11.05], [2.89, 6.56, 11.85], [1.22, 8.38, 12.5], [2.87, 10.2, 13.12], [4.3, 6.23, 13.94], [5.73, 7.95, 14.38], [4.52, 9.77, 15.0], [5.73, 11.59, 15.63], [1.43, 7.41, 16.07], [2.87, 9.34, 16.88], [1.22, 11.16, 17.51], [5.73, 7.09, 18.13], [4.3, 9.02, 18.95], [5.73, 10.73, 19.39], [1.65, 6.66, 20.01], [2.87, 8.48, 20.64], [1.43, 10.2, 21.08], [5.73, 6.23, 21.89], [4.08, 8.05, 22.52], [5.73, 9.87, 23.15], [1.43, 5.9, 23.96], [2.87, 7.62, 24.4], [1.65, 9.44, 25.03], [2.87, 11.27, 25.65], [4.33, 7.1, 26.12], [0.13, 9.02, 27.06], [3.95, 10.69, 27.57], [3.13, 6.8, 28.35], [1.55, 8.62, 29.14], [2.78, 10.52, 29.6], [4.75, 6.04, 30.25], [0.46, 7.68, 30.99], [4.69, 10.74, 30.89], [4.6, 4.97, 43.19], [0.29, 3.0, 42.05], [1.72, 4.97, 40.55], [0.29, 3.0, 39.2], [4.59, 4.97, 37.86], [0.28, 3.01, 36.45], [4.58, 4.94, 35.04], [0.25, 2.97, 33.62], [4.61, 5.05, 32.38], [4.6, 1.04, 43.19], [0.29, 10.87, 42.05], [1.72, 1.04, 40.55], [0.29, 10.87, 39.2], [4.59, 1.04, 37.86], [0.28, 10.89, 36.51], [4.59, 1.07, 35.1], [0.33, 10.86, 33.83], [4.57, 0.83, 32.31], [4.6, 8.91, 43.19], [0.29, 6.94, 42.05], [1.72, 8.91, 40.55], [0.29, 6.94, 39.2], [4.59, 8.9, 37.86], [0.27, 6.9, 36.46], [4.59, 8.89, 35.15], [0.3, 6.99, 33.68], [4.61, 9.03, 32.4], [1.73, 4.97, 43.19], [3.16, 3.0, 42.05], [4.59, 4.97, 40.55], [3.15, 3.0, 39.2], [1.72, 4.97, 37.86], [3.15, 3.0, 36.43], [1.71, 4.95, 35.12], [3.19, 2.96, 33.57], [1.73, 4.97, 32.5], [1.73, 1.04, 43.19], [3.16, 10.87, 42.05], [4.59, 1.04, 40.55], [3.15, 10.87, 39.2], [1.72, 1.04, 37.86], [3.15, 10.89, 36.51], [1.71, 1.08, 35.06], [3.14, 10.89, 33.83], [1.62, 0.95, 32.36], [1.73, 8.91, 43.19], [3.16, 6.94, 42.05], [4.59, 8.91, 40.55], [3.15, 6.94, 39.2], [1.72, 8.9, 37.86], [3.17, 6.9, 36.48], [1.73, 8.87, 35.21], [3.2, 6.95, 33.72], [1.87, 8.93, 32.53]], "largest_force_eV_per_A": 0.028}, "notes_on_the_results": {"warnings": ["The crystals have begun to react or mix, and the values include that. These atoms have lost at least half of their shortest bonds to their own crystal, and are bonded to the other: 1 S of AgGaS₂ (from Ga to Pt)."]}, "run_times": ["structure search with the learned potential PET-MAD and D3 (134 atoms): 226 s on 16 vCPUs (Intel Xeon).", "r²SCAN+rVV10 potentials and edges of a bulk crystal in our DFT code (8 atoms): 6 s on 16 vCPUs (AMD EPYC).", "HSE06 band edges of a bulk crystal in our DFT code (8 atoms): 11 s on 16 vCPUs (AMD EPYC).", "r²SCAN+rVV10 relaxation of a slab in our DFT code, 5 runs (54 to 134 atoms): 55 to 651 s each on 16 vCPUs (AMD EPYC).", "r²SCAN+rVV10 single point of a slab in our DFT code, 2 runs (134 atoms): 247 to 248 s each on 60 vCPUs (AMD EPYC).", "r²SCAN+rVV10 single point of a slab in our DFT code, 3 runs (54 to 80 atoms): 78 to 352 s each on 16 vCPUs (AMD EPYC, Intel Xeon)."]}